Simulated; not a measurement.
{"series": "Selective deposition: HfCp(NMe₂)₃ [(cyclopentadienyl)tris(dimethylamido)hafnium] on a layer of pyridine on each surface", "what_changes": "the surface", "about": "These values are gathered from the members' own records, and the series may have further members that aren't given here. A pair of members is compared in the methods that have both. The methods disagree on it if two put it in opposite orders, each by more than any stated margin, and it's otherwise too close to tell if one is within that margin. Signs are counted likewise. A percentage is null where the mean size is within the margin. Agreement between methods doesn't show that they're right.", "quantities": [{"quantity": "the whole precursor's adsorption energy on the full layer, in eV", "methods_and_checks": ["Plane-wave PAW DFT on slabs in the DFT code. Learned potentials proposed the structures, r²SCAN+rVV10 converged them, and any other method is a single point on those. Energies have no zero-point terms. Each member has the fastest of its searched reactions, by transition-state theory at 250 °C and 10 Pa, so the sort can change along the series. A product can fall back until its by-product leaves, or until a further step uses it up, which is assumed to take a second. An H atom that splits off an arriving molecule on a metal is assumed not to return. The layer is one packing in a small periodic cell, on an ideal slab, and a missing molecule repeats in every cell. A real layer has a range of gaps, and boundaries and dirt, and can spread aside to make room. A co-reactant can also change it, as by hydrolysing a silane's remaining ligands. So these numbers don't say whether a real film grows. No barrier in a layer has been checked against a measurement. Forty cases on layers were searched again, from another seed and with twice the effort. In r²SCAN+rVV10, 76 bound states moved by 0.06 eV on average (5% of the binding), and three were lower by 0.2 to 0.9 eV. 126 reactions' tops moved by 0.15 eV (13% of their mean distance from the gas's level): 12 were lower by 0.2 to 1.3 eV, and 14 higher by 0.2 to 1.0. So the fastest rate at 250 °C moved over a hundredfold on 17 of 75 faces. Both searches share their potentials and their rules for sites, and can miss the same path. These are calculated steps on ideal slabs, and no forecast of whether or where a film grows, even where the methods agree. A rule that we built on such steps called 22 of 50 published cases of selective deposition rightly (44%), where always saying “no selectivity” gets 25."], "members": [{"member": "bare Cu(111)", "r²SCAN+rVV10": -0.65, "rev-vdW-DF2": -0.55, "optB88-vdW": -0.82}, {"member": "bare Ru(0001)", "r²SCAN+rVV10": -0.61, "rev-vdW-DF2": -0.52, "optB88-vdW": -0.76}, {"member": "bare W(110)", "r²SCAN+rVV10": -0.71, "rev-vdW-DF2": -0.6, "optB88-vdW": -0.87}], "agreement": {"margin": 0.1, "all methods": {"on_each_member's_sign": {"agree": 3, "disagree": 0}, "on_each_pair's_order": {"agree": 0, "disagree": 0, "too_close_to_tell": 3}}, "rev-vdW-DF2 against r²SCAN+rVV10": {"on_each_member's_sign": {"agree": 3, "disagree": 0}, "on_each_pair's_order": {"agree": 0, "disagree": 0, "too_close_to_tell": 3}, "mean_difference": 0.1, "mean_absolute_difference_as_percent_of_the_mean_size": 15.2, "mean_absolute_difference_in_changes_between_members_as_percent_of_their_mean_size": null}, "optB88-vdW against r²SCAN+rVV10": {"on_each_member's_sign": {"agree": 3, "disagree": 0}, "on_each_pair's_order": {"agree": 0, "disagree": 0, "too_close_to_tell": 3}, "mean_difference": -0.16, "mean_absolute_difference_as_percent_of_the_mean_size": 24.4, "mean_absolute_difference_in_changes_between_members_as_percent_of_their_mean_size": null}}}, {"quantity": "the energy of the fastest reaction's top on the full layer, from the reactants, in eV", "methods_and_checks": ["Plane-wave PAW DFT on slabs in the DFT code. Learned potentials proposed the structures, r²SCAN+rVV10 converged them, and any other method is a single point on those. Energies have no zero-point terms. Each member has the fastest of its searched reactions, by transition-state theory at 250 °C and 10 Pa, so the sort can change along the series. A product can fall back until its by-product leaves, or until a further step uses it up, which is assumed to take a second. An H atom that splits off an arriving molecule on a metal is assumed not to return. The layer is one packing in a small periodic cell, on an ideal slab, and a missing molecule repeats in every cell. A real layer has a range of gaps, and boundaries and dirt, and can spread aside to make room. A co-reactant can also change it, as by hydrolysing a silane's remaining ligands. So these numbers don't say whether a real film grows. No barrier in a layer has been checked against a measurement. Forty cases on layers were searched again, from another seed and with twice the effort. In r²SCAN+rVV10, 76 bound states moved by 0.06 eV on average (5% of the binding), and three were lower by 0.2 to 0.9 eV. 126 reactions' tops moved by 0.15 eV (13% of their mean distance from the gas's level): 12 were lower by 0.2 to 1.3 eV, and 14 higher by 0.2 to 1.0. So the fastest rate at 250 °C moved over a hundredfold on 17 of 75 faces. Both searches share their potentials and their rules for sites, and can miss the same path. These are calculated steps on ideal slabs, and no forecast of whether or where a film grows, even where the methods agree. A rule that we built on such steps called 22 of 50 published cases of selective deposition rightly (44%), where always saying “no selectivity” gets 25."], "members": [{"member": "bare Cu(111)", "note": "HfCp(NMe₂)₃ → C₁₁H₂₂HfN₃* + H*, by C–H scission. Its product has a HfC₁₁H₂₂N₃ with no bond to the face or the layer. Whether that would stay wasn't calculated. Somewhere on its path inhibitors have moved across the face, with no barrier calculated for that.", "r²SCAN+rVV10": 2.04, "rev-vdW-DF2": 2.27, "optB88-vdW": 1.98}, {"member": "bare Ru(0001)", "note": "HfCp(NMe₂)₃ → C₁₁H₂₂HfN₃* + H*, by C–H scission. Its top is a constrained structure, and no saddle.", "r²SCAN+rVV10": 3.85, "rev-vdW-DF2": 4.09, "optB88-vdW": 3.92}, {"member": "bare W(110)", "note": "HfCp(NMe₂)₃ → C₁₁H₂₂HfN₃* + H*, by C–H scission. Its product has a HfC₁₁H₂₂N₃ with no bond to the face or the layer. Whether that would stay wasn't calculated.", "r²SCAN+rVV10": 2.22, "rev-vdW-DF2": 2.45, "optB88-vdW": 2.33}], "agreement": {"margin": 0.1, "all methods": {"on_each_member's_sign": {"agree": 3, "disagree": 0}, "on_each_pair's_order": {"agree": 3, "disagree": 0}}, "rev-vdW-DF2 against r²SCAN+rVV10": {"on_each_member's_sign": {"agree": 3, "disagree": 0}, "on_each_pair's_order": {"agree": 3, "disagree": 0}, "mean_difference": 0.233, "mean_absolute_difference_as_percent_of_the_mean_size": 8.6, "mean_absolute_difference_in_changes_between_members_as_percent_of_their_mean_size": 0.6}, "optB88-vdW against r²SCAN+rVV10": {"on_each_member's_sign": {"agree": 3, "disagree": 0}, "on_each_pair's_order": {"agree": 3, "disagree": 0}, "mean_difference": 0.04, "mean_absolute_difference_as_percent_of_the_mean_size": 3.0, "mean_absolute_difference_in_changes_between_members_as_percent_of_their_mean_size": 9.4}}}, {"quantity": "the whole precursor's adsorption energy on the layer with one molecule missing, in eV", "methods_and_checks": ["Plane-wave PAW DFT on slabs in the DFT code. Learned potentials proposed the structures, r²SCAN+rVV10 converged them, and any other method is a single point on those. Energies have no zero-point terms. Each member has the fastest of its searched reactions, by transition-state theory at 250 °C and 10 Pa, so the sort can change along the series. A product can fall back until its by-product leaves, or until a further step uses it up, which is assumed to take a second. An H atom that splits off an arriving molecule on a metal is assumed not to return. The layer is one packing in a small periodic cell, on an ideal slab, and a missing molecule repeats in every cell. A real layer has a range of gaps, and boundaries and dirt, and can spread aside to make room. A co-reactant can also change it, as by hydrolysing a silane's remaining ligands. So these numbers don't say whether a real film grows. No barrier in a layer has been checked against a measurement. Forty cases on layers were searched again, from another seed and with twice the effort. In r²SCAN+rVV10, 76 bound states moved by 0.06 eV on average (5% of the binding), and three were lower by 0.2 to 0.9 eV. 126 reactions' tops moved by 0.15 eV (13% of their mean distance from the gas's level): 12 were lower by 0.2 to 1.3 eV, and 14 higher by 0.2 to 1.0. So the fastest rate at 250 °C moved over a hundredfold on 17 of 75 faces. Both searches share their potentials and their rules for sites, and can miss the same path. These are calculated steps on ideal slabs, and no forecast of whether or where a film grows, even where the methods agree. A rule that we built on such steps called 22 of 50 published cases of selective deposition rightly (44%), where always saying “no selectivity” gets 25."], "members": [{"member": "bare Cu(111)", "r²SCAN+rVV10": -0.92, "rev-vdW-DF2": -0.73, "optB88-vdW": -1.11}, {"member": "bare Ru(0001)", "r²SCAN+rVV10": -0.71, "rev-vdW-DF2": -0.59, "optB88-vdW": -0.85}, {"member": "bare W(110)", "r²SCAN+rVV10": -0.86, "rev-vdW-DF2": -0.73, "optB88-vdW": -1.03}], "agreement": {"margin": 0.1, "all methods": {"on_each_member's_sign": {"agree": 3, "disagree": 0}, "on_each_pair's_order": {"agree": 2, "disagree": 0, "too_close_to_tell": 1}}, "rev-vdW-DF2 against r²SCAN+rVV10": {"on_each_member's_sign": {"agree": 3, "disagree": 0}, "on_each_pair's_order": {"agree": 2, "disagree": 0, "too_close_to_tell": 1}, "mean_difference": 0.147, "mean_absolute_difference_as_percent_of_the_mean_size": 17.7, "mean_absolute_difference_in_changes_between_members_as_percent_of_their_mean_size": 33.3}, "optB88-vdW against r²SCAN+rVV10": {"on_each_member's_sign": {"agree": 3, "disagree": 0}, "on_each_pair's_order": {"agree": 2, "disagree": 0, "too_close_to_tell": 1}, "mean_difference": -0.167, "mean_absolute_difference_as_percent_of_the_mean_size": 20.1, "mean_absolute_difference_in_changes_between_members_as_percent_of_their_mean_size": 23.8}}}, {"quantity": "the energy of the fastest reaction's top on the layer with one molecule missing, from the reactants, in eV", "methods_and_checks": ["Plane-wave PAW DFT on slabs in the DFT code. Learned potentials proposed the structures, r²SCAN+rVV10 converged them, and any other method is a single point on those. Energies have no zero-point terms. Each member has the fastest of its searched reactions, by transition-state theory at 250 °C and 10 Pa, so the sort can change along the series. A product can fall back until its by-product leaves, or until a further step uses it up, which is assumed to take a second. An H atom that splits off an arriving molecule on a metal is assumed not to return. The layer is one packing in a small periodic cell, on an ideal slab, and a missing molecule repeats in every cell. A real layer has a range of gaps, and boundaries and dirt, and can spread aside to make room. A co-reactant can also change it, as by hydrolysing a silane's remaining ligands. So these numbers don't say whether a real film grows. No barrier in a layer has been checked against a measurement. Forty cases on layers were searched again, from another seed and with twice the effort. In r²SCAN+rVV10, 76 bound states moved by 0.06 eV on average (5% of the binding), and three were lower by 0.2 to 0.9 eV. 126 reactions' tops moved by 0.15 eV (13% of their mean distance from the gas's level): 12 were lower by 0.2 to 1.3 eV, and 14 higher by 0.2 to 1.0. So the fastest rate at 250 °C moved over a hundredfold on 17 of 75 faces. Both searches share their potentials and their rules for sites, and can miss the same path. These are calculated steps on ideal slabs, and no forecast of whether or where a film grows, even where the methods agree. A rule that we built on such steps called 22 of 50 published cases of selective deposition rightly (44%), where always saying “no selectivity” gets 25."], "members": [{"member": "bare Cu(111)", "note": "HfCp(NMe₂)₃ → C₁₁H₂₂HfN₃* + H*, by C–H scission. Its product has a HfC₁₁H₂₂N₃ with no bond to the face or the layer. Whether that would stay wasn't calculated.", "r²SCAN+rVV10": 0.66, "rev-vdW-DF2": 0.89, "optB88-vdW": 0.56}, {"member": "bare Ru(0001)", "note": "HfCp(NMe₂)₃ → C₁₁H₂₂HfN₃* + H*, by C–H scission. Its product has a HfC₁₁H₂₂N₃ with no bond to the face or the layer. Whether that would stay wasn't calculated. Somewhere on its path inhibitors have moved across the face, with no barrier calculated for that.", "r²SCAN+rVV10": 1.46, "rev-vdW-DF2": 1.71, "optB88-vdW": 1.46}, {"member": "bare W(110)", "note": "HfCp(NMe₂)₃ → C₁₁H₂₂HfN₃* + H*, by C–H scission. Its product has a HfC₁₁H₂₂N₃ with no bond to the face or the layer. Whether that would stay wasn't calculated.", "r²SCAN+rVV10": 0.41, "rev-vdW-DF2": 0.65, "optB88-vdW": 0.38}], "agreement": {"margin": 0.1, "all methods": {"on_each_member's_sign": {"agree": 3, "disagree": 0}, "on_each_pair's_order": {"agree": 3, "disagree": 0}}, "rev-vdW-DF2 against r²SCAN+rVV10": {"on_each_member's_sign": {"agree": 3, "disagree": 0}, "on_each_pair's_order": {"agree": 3, "disagree": 0}, "mean_difference": 0.24, "mean_absolute_difference_as_percent_of_the_mean_size": 28.5, "mean_absolute_difference_in_changes_between_members_as_percent_of_their_mean_size": 1.9}, "optB88-vdW against r²SCAN+rVV10": {"on_each_member's_sign": {"agree": 3, "disagree": 0}, "on_each_pair's_order": {"agree": 3, "disagree": 0}, "mean_difference": -0.0433, "mean_absolute_difference_as_percent_of_the_mean_size": 5.1, "mean_absolute_difference_in_changes_between_members_as_percent_of_their_mean_size": 9.5}}}]}